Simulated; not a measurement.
{"property": "local vibrational modes of a defect", "host": "4H-SiC", "formula": "SiC", "defect": "Ge on a site of Si paired with O on a site of C", "symbol": "Ge_Si–O_C", "charge": "0", "space_group_of_the_host": "P6_3mc", "series": ["Local modes of O on a site of C paired with another defect, in 4H-SiC", "Local modes of Ge_Si–O_C in 4H-SiC, by charge", "Local modes of Ge_Si–O_C(0) across hosts"], "method": "Every value is calculated by DFT, and not measured, in the plane-wave PAW program VASP 6.6.1, and is in the meta-GGA r²SCAN unless it's under another method's name. The cell has 96 sites, on the lattice of r²SCAN in our DFT code, with one mean-value k-point, a cutoff of 500 eV and the PAW files C_GW_new, Ge_d, O_GW_new and Si. Each run began with a rough one in PBEsol. The form and spin that it starts from were the lowest at this charge in HSE06, in a search of many sites, shapes and spins in our DFT code, on an earlier build, in which this charge is stable for some Fermi levels. That leaves out states whose carrier spreads into the host's bands. Such a search misses a lower form in about 4% of cases. r²SCAN relaxed that start, and moved the light atom (O#1) by ±0.02 Å along three axes. The other force constants began as the perfect supercell's in r²SCAN, with guessed springs for new bonds. Those that a local mode needs were then calculated, by further moves along it, until at least 95% of it lay along calculated moves. That analysis is by our own code. To compare methods, the screened hybrid HSE06 and the GGAs PBEsol and RPBE were each set to relax the defect in that cell, and to move one light atom there along its stiffest axis. All keep that one lattice. Each method's own would change its values. There is no dispersion term, spin–orbit coupling, temperature or zero-point expansion of the lattice.", "lab_check": "For modes of heavier atoms, r²SCAN passed a check against 45 measured lines in semiconductors, with none in an oxide. It found no mode for one. Its harmonic values of the rest were 2.0% off on average and 9% at worst, and its changes between defects in one host were 8% off, with the right sign in 269 of the 270 that were over 3%. HSE06 was about 2% off, and PBEsol and RPBE 3 to 4% too low. Over both H and heavier atoms, 45 isotope shifts were 4.6% off. Most of the measured lines were read in abstracts, reviews and tables, and no mode in a gap of the host's bands was among them.", "known_error": "In 95 defects in oxides, nitrides and other crystals with wide gaps, a cell of about twice this size changed local modes by 0.5% on average and 2.6% at most, but for one that relaxed otherwise. A 2×2×2 k-mesh changed those of about 120 defects by 0.2% on average and 3% at most. Harder PAW files at 950 eV changed 115 defects' modes by 0.5% on average and 7% at most. Moving every atom changed three defects' by at most 0.2%. A mode near a band's edge can count as local in one cell and not in another, and one can be missed if it's weakly localised, above all in a gap, or if it lies mostly on a displaced neighbour. Under 1,000 cm⁻¹ HSE06's values, which come from its forces, are now and then rough. ", "definitions": "A local mode here lies outside the perfect crystal's phonon bands (over 1% above their top, or in a gap and 2.5% clear of them), and has at least 30% of its kinetic energy on the light atoms and their neighbours. The defect's other atoms may have modes of their own, which are given apart, and only where they were calculated and lie over 2% above the bands. The point group is that of the atoms within about 3 Å of the defect, to 0.05 Å. Modes that it makes degenerate are given as one, at their mean, since the cell's shape and its k-points can split them, and can lower the point group too. Wavenumbers are harmonic unless they're called anharmonic, and are for each element's commonest isotope. Whether a mode shows in infrared absorption or Raman scattering isn't calculated. A light atom's force constants and own wavenumbers are with every other atom held, along its three principal axes, and aren't lines of a spectrum. Its quartiles are those of the wavenumbers among which its kinetic energy along that axis is shared once all atoms move. Inside the host's bands these are rough, since they rest mostly on the perfect crystal's force constants, and are no sharp lines. A small v is a vacancy.", "notes": ["PBEsol has no values, as by our test it relaxed to another structure, or put the unpaired electrons elsewhere."], "structure_in_r²SCAN": {"shape": "One Ge lies on a 4-fold site of Si, with 3 C at 1.96 to 2.07 Å and 1 O at 2.45 Å. One O lies 0.74 Å from a 4-fold site of C, with 2 Si at 1.67 Å. Those two atoms are 2.45 Å apart.", "point_group": "C1", "atoms_Å": {"O#1": "0.000 0.000 0.000", "Si#2": "-1.125 0.755 0.984", "Si#3": "0.440 -0.149 -1.608", "Ge#4": "2.102 0.478 1.155"}, "largest_force_left_eV/Å": 0.004}, "electrons_in_r²SCAN": {"net_spin_μB": 0, "least_gap_within_one_spin_at_the_k_point_eV": 2.02, "energies_of_other_net_spins_above_it_unrelaxed_eV": {"2 μB": 1.96}}, "top_of_the_host's_phonon_bands_in_r²SCAN": "956 cm⁻¹, from the force constants of a perfect cell of 160 sites. Those lack the long-range field of the longest longitudinal optical waves, which may lie higher, or in a gap. Without that field a gap among the optical bands can also close, and a mode in it then isn't listed.", "local_modes": "In r²SCAN none was found about O#1, whose motion is shared among the host's own modes, or only weakly localised.", "light_atoms_in_r²SCAN": [{"atom": "O#1", "neighbours_Å": {"Si#3": 1.674, "Si#2": 1.674}, "angle_between_them_°": 141, "principal_axes": [{"axis": "-0.49 0.28 0.83", "force_constant_eV/Å²": 37.7, "own_wavenumber_cm⁻¹": 801, "quartiles_cm⁻¹": [760, 890, 920]}, {"axis": "0.82 -0.18 0.55", "force_constant_eV/Å²": 9.87, "own_wavenumber_cm⁻¹": 410, "quartiles_cm⁻¹": [330, 380, 440]}, {"axis": "-0.30 -0.94 0.15", "force_constant_eV/Å²": 5.24, "own_wavenumber_cm⁻¹": 299, "quartiles_cm⁻¹": [160, 220, 330]}]}], "own_wavenumber_of_O#1_along_its_stiffest_axis": {"by_method_cm⁻¹": {"r²SCAN": 801, "HSE06": 807, "RPBE": 734}, "methods'_range_as_%_of_their_mean": 9.2}, "bonds_by_method_Å": {"mean from O#1 to Si#3 and Si#2": {"r²SCAN": 1.674, "HSE06": 1.672, "RPBE": 1.703}}, "host_crystal": {"primitive_cell_Å": ["3.0779 0.0000 0.0000", "-1.5390 2.6655 0.0000", "0.0000 0.0000 10.0772"], "supercell_matrices": {"96 sites": [[4, 2, 0], [-2, 2, 0], [1, 2, 1]]}}, "run_times": ["r²SCAN relaxation, force constants and local modes, in VASP, in the small cell (96 atoms): 527 s on 16 vCPUs (AMD EPYC).", "HSE06 relaxation and displacements, in VASP, in the small cell (96 atoms): 642 s on 32 vCPUs (Intel Xeon).", "PBEsol relaxation and displacements, in VASP, in the small cell (96 atoms): 990 s on 16 vCPUs (AMD EPYC).", "RPBE relaxation and displacements, in VASP, in the small cell (96 atoms): 252 s on 16 vCPUs (AMD EPYC).", "r²SCAN single point at another spin, in VASP, in the small cell (96 atoms): 160 s on 16 vCPUs (AMD EPYC)."]}